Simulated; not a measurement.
{"series": "Core-level shifts of the host's atoms around a guest on a site of Mo next to Se on a site of S in bulk 2H-MoS₂", "what_changes": "the guest and the charge, and with them at times the shape or the kind of site", "about": "These values are gathered from the members' own records, and the series may have further members that aren't given here. A pair of members is compared in the methods that have both. The methods disagree on it if two put it in opposite orders, each by more than any stated margin, and it's otherwise too close to tell if one is within that margin. Signs are counted likewise. A percentage is null where the mean size is within the margin. Agreement between methods doesn't show that they're right.", "quantities": [{"quantity": "the Mo 3d shift of the defect's own Mo, or else of the one whose bonds it changes most, or if our count of bonds finds none, of the one within 5.5 Å that has the largest initial-state shift, against its own site in the perfect crystal (or, if it's on none, the mean of the sites), in eV", "methods_and_checks": ["Each is a ΔSCF shift in VASP, with a whole core hole, on r²SCAN's structure in a cell of 120 sites, and is positive for a higher binding energy. A small v is a vacancy. This method missed its lab check: r²SCAN's shifts of hosts' atoms were a mean 56% off those measured for the same bonds at surfaces, at interfaces and in films, mostly too large at charged defects and too small at neutral ones, and its shifts of guests were 89% off. That of Si–H in silicon had the wrong sign, and no metal's line was checked. In our test on one pair of gas molecules, the frozen core of this PAW file for Mo made the Mo 3d shift 7% larger than all-electron ΔSCF's in PySCF."], "members": [{"member": "Re_Mo–Se_S(+1)", "note": "The Mo is on or near a site of its own, 2.5 Å from the nearest part of the defect, and has 5 S at 2.40 Å and 1 Se at 2.52 Å.", "r²SCAN": 0.4, "HSE06": 0.41, "PBEsol": 0.38}, {"member": "Re_Mo–Se_S(-1)", "note": "The Mo is on or near a site of its own, 2.6 Å from the nearest part of the defect, and has 5 S at 2.38 to 2.44 Å and 1 Se at 2.56 Å.", "r²SCAN": -0.84, "HSE06": -0.95, "PBEsol": -0.75}], "agreement": {"margin": 0.1, "all methods": {"on_each_member's_sign": {"agree": 2, "disagree": 0}, "on_each_pair's_order": {"agree": 1, "disagree": 0}}, "HSE06 against r²SCAN": {"on_each_member's_sign": {"agree": 2, "disagree": 0}, "on_each_pair's_order": {"agree": 1, "disagree": 0}, "mean_difference": -0.05, "mean_absolute_difference_as_percent_of_the_mean_size": 9.7, "mean_absolute_difference_in_changes_between_members_as_percent_of_their_mean_size": 9.7}, "PBEsol against r²SCAN": {"on_each_member's_sign": {"agree": 2, "disagree": 0}, "on_each_pair's_order": {"agree": 1, "disagree": 0}, "mean_difference": 0.035, "mean_absolute_difference_as_percent_of_the_mean_size": 8.9, "mean_absolute_difference_in_changes_between_members_as_percent_of_their_mean_size": 8.9}}}]}